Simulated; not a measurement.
{"formula": "CmMo2O7F", "space_group": "P2/c", "property": "magnetic ground state among collinear orders", "method": {"name": "r²SCAN", "program": "dft", "known_error": "On compounds of Ce, Yb and the actinides in our tests, it told rightly whether a magnet has a net moment or is an antiferromagnet in 29 of 41, and gave moments to 30 of 43 that have no magnetic order."}, "notes": ["The moments are spins alone, and a site's is that within a sphere whose radius is about 0.4 of its atom's shortest bond.", "The values with spin–orbit coupling rest on a further run, with no atom moved and the spins started along c. All the others leave it out.", "Nearly all the compounds of Cm from which the hull is built are copies of like elements' compounds, so a missing competing phase is likelier than usual.", "The gap in r²SCAN is typically 20 to 30% too narrow, by our tests.", "With spin–orbit coupling a gap in r²SCAN is usually too narrow, so it needn't be nearer the real one than the gap without."], "caution": "Some of these results are doubtful; see the notes after them.", "values": {"magnetic_order": "antiferromagnetic", "kind_of_order_is_decided_in_this_method": true, "net_moment_μB_per_formula_unit": 0.0, "site_moments_μB": {"Cm": [6.3, -6.3]}, "with_spin_orbit": {"sizes_of_spin_moments_μB": {"Cm": 6.11}}, "without_it_on_the_same_k_points": {"sizes_of_spin_moments_μB": {"Cm": 6.3}}, "list_of_orders": [{"order": "the ground state's order (spins opposed in all of the Cm–Cm pairs at 4.48 Å, none at 6.27 Å and none at 6.73 Å)", "energy_meV_per_magnetic_atom": -2.5}, {"order": "spins opposed in all of the Cm–Cm pairs at 4.48 Å, all at 6.27 Å and none at 6.73 Å", "energy_meV_per_magnetic_atom": -2.4}, {"order": "spins opposed in all of the Cm–Cm pairs at 4.48 Å, none at 6.27 Å and all at 6.73 Å", "energy_meV_per_magnetic_atom": -2.3}, {"order": "spins opposed in all of the Cm–Cm pairs at 4.48 Å, half at 6.27 Å and all at 6.73 Å", "energy_meV_per_magnetic_atom": -2.3}, {"order": "parallel spins", "energy_meV_per_magnetic_atom": 0}]}, "structure": {"cell": {"a": 4.476, "b": 6.728, "c": 11.41, "beta": 90.69}, "sites": [["Cm", "2e", 0, 0.1928, 0.25], ["Mo", "4g", 0.1057, 0.3388, 0.5955], ["O", "2e", 0, 0.5591, 0.25], ["O", "4g", 0.0014, 0.3541, 0.4364], ["O", "4g", 0.0198, 0.0918, 0.6264], ["O", "4g", 0.4846, 0.3489, 0.5988], ["F", "2f", 0.5, 0.2048, 0.25]], "relaxed_in": "r²SCAN", "starting_structure": "a guess, made by putting other elements into another crystal's structure, with its cell estimated from like compounds, by learned potentials and a fit to DFT's volumes"}, "ground_state": {"method": "r²SCAN", "program": "dft", "energy_above_hull_meV_per_atom": 18}, "notes_on_the_results": {"notes": ["By their coarse meshes of k-points, the list's energies can be several meV off.", "Spins are opposed in all of the Cm–Cm pairs at 4.48 Å and in none at 6.27 Å. The spins form alternating (100) layers, 4.5 Å apart. The pairs that F bridges at over 140° are Cm–F–Cm at 4.48 Å (176°), all opposed.", "This is the lowest state found from 12 collinear starts. The list's distances and energies, per Cm, are from rougher runs with fewer k-points, on the structure relaxed from parallel spins. With the full k-points, and relaxed only where that promised a gain, this state lies 2.5 meV per Cm below parallel spins. Relaxing this order promised next to no gain, so its structure is the one to which the parallel start relaxed. The list leaves out further states, from −2.3 up.", "The ground state's band edges weren't searched for again with spin–orbit coupling, so its gap with that may be too wide."]}}